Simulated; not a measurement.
{"material": "I4/mcm CuAl₂(101) on Fm-3m NiO(100)", "family": "metals on semiconductors and insulators", "design": {"substrate": "NiO", "film": "CuAl2", "fit": 1}, "method": "One abrupt interface between two stoichiometric slabs in vacuum, at 0 K, with the film strained to the substrate. Indices are on the axes of each space group's standard setting. Each crystal was relaxed beforehand in r²SCAN+rVV10 in VASP. The learned potential PET-MAD ranked its faces and endings, and with D3 chose the arrangement, and but for magnetic metals and some other magnets set the film's thinning and inner displacements and each slab's far face, which DFT holds as they are. r²SCAN+rVV10 in our DFT code (PAW, 480 eV, dipole correction) relaxed up to 6 Å on each side of the interface, and the same atoms of each slab alone, for up to three pairs of endings. The values are those of the pair with the highest work of separation less the cost of its two cuts, which is the potential's less what the bare slabs gain in DFT. Band edges are those of the unstrained bulk crystals in HSE06, plus any spin–orbit shift from r²SCAN in VASP, lined up by the atoms' potentials in each slab's middle, and followed to the interface along any field there.", "check_against_measurements": {"summary": "The barriers were compared with published measurements on 249 pairs, whatever face was measured and with a pair's two barriers related by its measured gap, and were 0.45 eV off for electrons and 0.53 for holes (root mean square), with the largest misses on wide gaps. Their differences between two substrates under one metal beat predicting none, though for electrons only narrowly without the gaps of over 5 eV, but those between two metals on one substrate didn't: they were 0.44 eV off against 0.38, though 70% of those measured at 0.2 eV or more had the right sign. The works were compared with those of 62 pairs, mostly from liquid drops on ceramics or glass and then raised by 28% (the median by which the solid metals' calculated surface energies exceed their liquids' measured surface tensions), and were 0.76 J/m² too high on average, most of all on nitrides, SiC and diamond, and their differences were worse than predicting none (1.04 against 0.54 J/m²). The dipole is unchecked. Where two metals' barriers were calculated to differ by 0.65 eV or more, the measured difference was typically a third of that, so a ranking of metals is the calculation's, and may not hold in real contacts. The 25 electron barriers that were calculated at 0.6 eV or less, with 1.5 eV or more for holes, were 0.5 eV too low on average. About a fifth of the library was added after this comparison: most of its magnets, ordered alloys and semimetals, every crystal of over 24 atoms, and those with Pr, Nd or a noble gas. Eleven electron barriers with those metals, seven of them Cr's, were then 0.77 eV off, or 0.43 without Cr on BN, which was 2.2 eV too low. Three more were stopped unfinished.", "properties": {"electron barrier": {"bar": "missed, with an error in a change of substrate of 0.63 eV, against a bar of 0.40 and 1.31 for predicting no change", "least_change_taken_as_resolved": "0.65 eV"}, "hole barrier": {"bar": "missed, with an error in a change of substrate of 0.80 eV, against a bar of 0.40 and 1.71 for predicting no change", "least_change_taken_as_resolved": "0.8 eV"}}, "failed": {"a barrier's change between two metals on one substrate": "an error of 0.44 eV, against a bar of 0.40 and 0.38 for predicting no change", "work of separation": "an error in a change of 1.04 J/m², against a bar of 0.45 and 0.54 for predicting no change"}}, "known_limit": "Against measurements of liquid metals on crystals with a gap, this method's works of separation did worse than predicting no change. They are those of ideal, clean faces, and can be many times the measured ones, above all on diamond, SiC and nitrides. Our DFT code often warns that a k-mesh, which is shifted off Γ, lacks the crystal's symmetry. For 107 bulk crystals with that warning, the HSE06 gaps were within 0.1 eV of VASP's. Its effect on the slabs is untested.", "warnings": ["HSE06 can miss a magnet's gap by over 1 eV. It makes those of iron(III)'s and chromium(III)'s oxides too wide, and those of manganese(II)'s compounds too narrow.", "Nothing tests how far the two crystals would react in time, or whether this interface could be grown. Other faces, endings or oxygen contents can give very different values."], "caution": "Some of these results are doubtful; see the notes after them.", "substrate": {"formula": "NiO", "space_group": "Fm-3m", "lattice_lengths_A": [4.149, 4.149, 4.149], "face": "(100)", "cells_in_the_ending": 1, "outer_planes_before_relaxing": "Ni₂O₂, Ni₂O₂ at 2.1 Å", "on_the_relaxed_bare_face": "each element's outermost atom lies at a depth of 0.0 Å for O and 0.0 Å for Ni", "space_group_note": "The group is that without the spins. The cell was relaxed in a magnetic order of lower symmetry.", "hse06_gap_eV": 4.63, "r2scan_rvv10_gap_without_spin_orbit_coupling_eV": 2.4, "spin_orbit_coupling_included": false, "bare_ionisation_energy_eV": 6.06, "bare_electron_affinity_eV": 1.43}, "film": {"formula": "CuAl2", "space_group": "I4/mcm", "lattice_lengths_A": [5.99, 5.99, 4.791], "face": "(101)", "cells_in_the_ending": 1, "outer_planes_before_relaxing": "Al, Cu at 0.3 Å, Al at 0.7 Å, Al at 1.9 Å", "on_the_relaxed_bare_face": "each element's outermost atom lies at a depth of 0.0 Å for Al and 0.3 Å for Cu", "note": "The lattice lengths are the unstrained crystal's, and the bare levels the strained film's.", "bare_work_function_eV": 4.66}, "fit": "3 cells of CuAl₂(101) on 4 of NiO(100), with [010] along [011], in 68.9 Å² and 207 atoms; the film is strained by +1.9% and −2.0% in the plane and +0.1% along its normal", "values": {"electron_barrier_eV": 2.29, "hole_barrier_eV": 2.34, "work_of_separation_J_per_m2": 1.78, "shortest_distance_across_A": 1.84, "interface_dipole_eV": 0.94}, "standard_errors": {}, "definitions": {"electron_barrier_eV": "The substrate's conduction edge less the Fermi level.", "hole_barrier_eV": "The Fermi level less the substrate's valence edge.", "work_of_separation_J_per_m2": "The energy to part the interface into two relaxed slabs, with the film still strained.", "shortest_distance_across_A": "The shortest distance between an atom of the substrate and one of the film.", "interface_dipole_eV": "How far joining raises the film's levels against the substrate's, from where a common vacuum level puts them."}, "search": ["the learned potential PET-MAD, with D3's dispersion, relaxed 32 placings, and has a work of separation of 0.82 J/m² for this one", "NiO ends, before relaxing and in one cell of its face, in Ni₂O₂, Ni₂O₂ at 2.1 Å", "CuAl₂ ends, before relaxing and in one cell of its face, in Al, Cu at 0.3 Å, Al at 0.7 Å, Al at 1.9 Å", "the potential has no spin, and was given Mg in place of Ni"], "other_endings": [], "bonding": "shortest distance across 1.84 Å (Al–O, the film's atom first); contacts within 1.17 times their covalent radii and 0.7 Å of both atoms' shortest: Al–O 5.8 per nm² at 1.84–1.91 Å, Al–Ni 4.4 per nm² at 2.44–2.84 Å, Cu–Ni 5.8 per nm² at 2.45–2.95 Å", "magnetism": ["bulk NiO is antiferromagnetic, with 1.6 µB on Ni, which came lowest from 3 collinear starts in VASP's r²SCAN before it was relaxed, by 170 meV for each magnetic atom; longer and non-collinear orders weren't tried, and the real crystal's may differ", "in our DFT code's spheres, which differ from VASP's, its magnetic atoms nearest the interface have 1.3 to 1.4 µB on Ni, against 1.6 µB on Ni at the bare face; inside the slab they have 1.6 µB on Ni", "NiO's cells are counted as magnetic ones, and its slab's moments needn't cancel", "with spins started as in the bulk, the joined cell has 0.2 µB, and its parts 0.0"], "moments_of_the_structures_atoms_bohr_magnetons": [1.56, 0.06, -1.56, -0.06, 1.58, -0.03, -1.58, 0.03, 1.56, -0.0, -1.57, 0.0, 1.57, -0.0, -1.57, 0.0, 1.57, -0.0, -1.57, -0.0, 1.57, -0.0, -1.57, -0.0, 1.57, 0.01, -1.56, 0.01, 1.57, 0.02, -1.55, 0.01, 1.29, -0.07, -1.38, 0.04, 1.56, 0.06, -1.56, -0.06, 1.58, -0.03, -1.58, 0.03, 1.56, -0.0, -1.57, 0.0, 1.57, -0.0, -1.57, 0.0, 1.57, -0.0, -1.57, -0.0, 1.57, -0.0, -1.57, -0.0, 1.56, 0.01, -1.57, 0.01, 1.57, -0.01, -1.55, 0.02, 1.38, -0.05, -1.31, 0.04, 1.56, 0.06, -1.56, -0.06, 1.58, -0.03, -1.58, 0.03, 1.57, -0.0, -1.57, 0.0, 1.57, -0.0, -1.57, 0.0, 1.57, 0.0, -1.57, -0.0, 1.57, 0.0, -1.57, 0.0, 1.57, 0.01, -1.56, 0.0, 1.57, -0.02, -1.56, -0.01, 1.38, -0.03, -1.37, 0.01, 1.56, 0.06, -1.56, -0.06, 1.58, -0.03, -1.58, 0.03, 1.57, -0.0, -1.57, -0.0, 1.57, -0.0, -1.57, 0.0, 1.57, 0.0, -1.57, 0.0, 1.57, 0.0, -1.57, 0.0, 1.57, -0.01, -1.56, -0.02, 1.55, -0.01, -1.58, 0.0, 1.45, -0.02, -1.38, 0.06, 0.01, 0.0, 0.0, 0.0, 0.0, -0.0, 0.0, 0.0, -0.0, -0.0, -0.0, 0.0, 0.0, -0.0, -0.0, -0.01, -0.0, 0.01, 0.0, 0.01, 0.0, -0.01, 0.0, -0.0, -0.0, 0.0, -0.0, -0.0, -0.0, 0.01, 0.0, 0.0, -0.0, 0.0, 0.01, 0.01, 0.01, 0.0, 0.01, 0.0, 0.01, 0.01, 0.0, -0.0, -0.0, -0.0, 0.0, 0.0, 0.0, 0.0, -0.0, -0.0, 0.01, 0.0, -0.0, -0.0, -0.0, -0.0, -0.0, -0.01, -0.0, -0.01, -0.01], "structure": {"cell_A": [[-5.873, 0.0, 0.0], [-2.936, -11.725, 0.0], [0.0, 0.0, 44.8]], "symbols": "Ni O Ni O Ni O Ni O Ni O Ni O Ni O Ni O Ni O Ni O Ni O Ni O Ni O Ni O Ni O Ni O Ni O Ni O Ni O Ni O Ni O Ni O Ni O Ni O Ni O Ni O Ni O Ni O Ni O Ni O Ni O Ni O Ni O Ni O Ni O Ni O Ni O Ni O Ni O Ni O Ni O Ni O Ni O Ni O Ni O Ni O Ni O Ni O Ni O Ni O Ni O Ni O Ni O Ni O Ni O Ni O Ni O Ni O Ni O Ni O Ni O Ni O Ni O Ni O Ni O Ni O Ni O Ni O Ni O Ni O Ni O Ni O Al Cu Al Al Cu Al Al Cu Al Al Cu Al Al Cu Al Al Cu Al Al Cu Al Al Cu Al Al Cu Al Al Cu Al Al Cu Al Al Cu Al Al Cu Al Al Cu Al Al Cu Al Al Cu Al Al Cu Al Al Cu Al Al Cu Al Al Cu Al Al Cu Al", "substrate_atoms": 144, "positions_from_the_learned_potential_A": [[-5.88, -0.02, 6.93], [-4.41, -4.42, 6.92], [-5.88, -2.96, 6.93], [-4.41, -1.49, 6.92], [-4.41, -4.42, 9.03], [-5.88, -2.96, 9.05], [-4.41, -1.49, 9.03], [-5.87, -0.02, 9.05], [-5.87, -2.96, 11.13], [-4.41, -1.49, 11.15], [-5.87, -0.02, 11.13], [-4.41, -4.42, 11.15], [-4.4, -1.49, 13.24], [-5.87, -0.03, 13.24], [-4.4, -4.42, 13.24], [-5.87, -2.96, 13.24], [-5.87, -0.02, 15.32], [-4.4, -4.42, 15.32], [-5.87, -2.95, 15.32], [-4.4, -1.49, 15.32], [-4.4, -4.41, 17.39], [-5.87, -2.95, 17.39], [-4.4, -1.48, 17.39], [-5.87, -0.02, 17.39], [-5.87, -2.94, 19.5], [-4.4, -1.47, 19.5], [-5.87, -0.02, 19.5], [-4.4, -4.4, 19.48], [-4.39, -1.48, 21.65], [-5.87, -0.02, 21.67], [-4.4, -4.43, 21.58], [-5.88, -2.92, 21.6], [-5.88, -5.86, 23.72], [-4.38, -4.43, 23.6], [-5.81, -3.03, 23.77], [-4.38, -1.47, 23.71], [-2.94, -0.02, 6.93], [-1.47, -4.42, 6.92], [-2.94, -2.96, 6.93], [-1.47, -1.49, 6.92], [-1.47, -4.42, 9.03], [-2.94, -2.96, 9.05], [-1.47, -1.49, 9.03], [-2.94, -0.02, 9.05], [-2.94, -2.96, 11.13], [-1.47, -1.49, 11.15], [-2.94, -0.02, 11.13], [-1.47, -4.42, 11.15], [-1.47, -1.49, 13.24], [-2.94, -0.03, 13.24], [-1.47, -4.42, 13.24], [-2.94, -2.96, 13.24], [-2.94, -0.02, 15.32], [-1.47, -4.42, 15.32], [-2.94, -2.95, 15.32], [-1.47, -1.49, 15.32], [-1.47, -4.41, 17.39], [-2.94, -2.95, 17.39], [-1.47, -1.48, 17.39], [-2.94, -0.02, 17.39], [-2.94, -2.94, 19.5], [-1.47, -1.47, 19.49], [-2.94, -0.02, 19.51], [-1.47, -4.4, 19.47], [-1.46, -1.48, 21.57], [-2.94, -0.01, 21.66], [-1.46, -4.42, 21.59], [-2.91, -2.91, 21.6], [-2.92, -5.89, 23.72], [-1.47, -4.42, 23.62], [-2.96, -3.02, 23.72], [-1.43, -1.57, 24.11], [-5.88, -5.89, 6.93], [-4.41, -10.28, 6.92], [-5.88, -8.82, 6.93], [-4.41, -7.35, 6.92], [-4.41, -10.28, 9.03], [-5.88, -8.82, 9.05], [-4.41, -7.35, 9.03], [-5.87, -5.89, 9.05], [-5.87, -8.82, 11.13], [-4.41, -7.35, 11.15], [-5.87, -5.89, 11.13], [-4.41, -10.28, 11.15], [-4.4, -7.35, 13.24], [-5.87, -5.89, 13.24], [-4.4, -10.28, 13.24], [-5.87, -8.82, 13.24], [-5.87, -5.88, 15.32], [-4.4, -10.28, 15.32], [-5.87, -8.81, 15.32], [-4.4, -7.35, 15.32], [-4.4, -10.27, 17.39], [-5.87, -8.81, 17.39], [-4.4, -7.34, 17.39], [-5.87, -5.88, 17.39], [-5.87, -8.81, 19.5], [-4.41, -7.36, 19.48], [-5.88, -5.88, 19.49], [-4.4, -10.29, 19.5], [-4.4, -7.33, 21.58], [-5.87, -5.88, 21.54], [-4.41, -10.27, 21.65], [-5.89, -8.84, 21.59], [-2.93, -0.01, 23.94], [-4.4, -10.28, 23.69], [-5.84, -8.73, 23.73], [-4.43, -7.32, 23.6], [-2.94, -5.89, 6.93], [-7.34, -10.28, 6.92], [-2.94, -8.82, 6.93], [-7.34, -7.35, 6.92], [-7.34, -10.28, 9.03], [-2.94, -8.82, 9.05], [-7.34, -7.35, 9.03], [-2.94, -5.89, 9.05], [-2.94, -8.82, 11.13], [-7.34, -7.35, 11.15], [-2.94, -5.89, 11.13], [-7.34, -10.28, 11.15], [-7.34, -7.35, 13.24], [-2.94, -5.89, 13.24], [-7.34, -10.28, 13.24], [-2.94, -8.82, 13.24], [-2.94, -5.88, 15.32], [-7.34, -10.28, 15.32], [-2.94, -8.81, 15.32], [-7.34, -7.35, 15.32], [-7.34, -10.27, 17.39], [-2.94, -8.81, 17.39], [-7.34, -7.34, 17.39], [-2.94, -5.88, 17.39], [-2.94, -8.81, 19.5], [-7.34, -7.36, 19.47], [-2.93, -5.88, 19.49], [-7.34, -10.29, 19.49], [-7.34, -7.34, 21.6], [-2.93, -5.88, 21.54], [-7.34, -10.28, 21.56], [-2.92, -8.84, 21.6], [-0.0, -0.01, 23.83], [-7.38, -10.21, 24.14], [-2.99, -8.73, 23.8], [-7.33, -7.34, 23.63], [-4.3, -11.18, 37.88], [-2.67, -9.37, 37.69], [-7.51, -11.68, 37.33], [-0.66, -1.51, 36.13], [-2.63, -7.73, 35.76], [-3.61, -10.04, 35.42], [-7.6, -11.61, 34.26], [-5.6, -2.26, 33.9], [-7.59, -8.52, 33.57], [-3.58, -10.07, 32.38], [-5.58, -0.71, 32.04], [-6.51, -10.89, 31.71], [-7.58, -8.55, 30.5], [-8.54, -10.9, 30.18], [-4.67, -1.54, 29.82], [-6.5, -10.91, 28.77], [-2.6, -9.38, 28.27], [-3.53, -11.69, 27.96], [-4.53, -1.5, 26.7], [-2.66, -7.72, 26.47], [-7.27, -9.96, 26.06], [-4.3, -3.36, 37.88], [-2.67, -1.56, 37.69], [-1.64, -3.87, 37.33], [-3.59, -5.42, 36.13], [-5.57, -11.64, 35.76], [-3.61, -2.22, 35.42], [-1.72, -3.8, 34.26], [-2.66, -6.17, 33.9], [-1.71, -0.7, 33.57], [-3.58, -2.26, 32.38], [-2.65, -4.62, 32.04], [-6.51, -3.08, 31.71], [-1.71, -0.73, 30.52], [-2.67, -3.07, 30.19], [-1.73, -5.45, 29.87], [-6.55, -3.11, 28.69], [-2.62, -1.55, 28.29], [-3.65, -3.82, 28.0], [-1.72, -5.4, 26.92], [-5.59, -11.58, 26.62], [-1.28, -1.81, 26.03], [-7.23, -7.27, 37.88], [-5.61, -5.47, 37.69], [-4.58, -7.78, 37.33], [-6.53, -9.33, 36.13], [-5.57, -3.82, 35.76], [-6.54, -6.13, 35.42], [-4.66, -7.7, 34.26], [-5.6, -10.07, 33.9], [-4.65, -4.61, 33.57], [-6.51, -6.17, 32.38], [-5.58, -8.53, 32.04], [-3.57, -6.99, 31.71], [-4.66, -4.63, 30.57], [-5.6, -6.99, 30.21], [-4.62, -9.33, 29.85], [-3.57, -7.05, 28.75], [-5.6, -5.4, 28.4], [-6.51, -7.75, 27.95], [-4.61, -9.31, 26.83], [-5.66, -3.79, 26.48], [-4.33, -5.95, 26.42]], "relaxed_positions_A": [[-5.88, -0.02, 6.93], [-4.41, -4.42, 6.92], [-5.88, -2.96, 6.93], [-4.41, -1.49, 6.92], [-4.41, -4.42, 9.03], [-5.88, -2.96, 9.05], [-4.41, -1.49, 9.03], [-5.87, -0.02, 9.05], [-5.87, -2.96, 11.13], [-4.41, -1.49, 11.15], [-5.87, -0.02, 11.13], [-4.41, -4.42, 11.15], [-4.4, -1.49, 13.24], [-5.87, -0.03, 13.24], [-4.4, -4.42, 13.24], [-5.87, -2.96, 13.24], [-5.87, -0.02, 15.32], [-4.4, -4.42, 15.32], [-5.87, -2.95, 15.32], [-4.4, -1.49, 15.32], [-4.4, -4.41, 17.39], [-5.87, -2.95, 17.39], [-4.4, -1.48, 17.39], [-5.87, -0.02, 17.39], [-5.88, -2.93, 19.47], [-4.41, -1.45, 19.49], [-5.88, 0.0, 19.5], [-4.41, -4.39, 19.45], [-4.41, -1.45, 21.58], [-5.87, 0.01, 21.64], [-4.41, -4.4, 21.53], [-5.88, -2.89, 21.55], [-5.97, -5.74, 23.71], [-4.4, -4.4, 23.53], [-5.86, -3.02, 23.65], [-4.41, -1.44, 23.81], [-2.94, -0.02, 6.93], [-1.47, -4.42, 6.92], [-2.94, -2.96, 6.93], [-1.47, -1.49, 6.92], [-1.47, -4.42, 9.03], [-2.94, -2.96, 9.05], [-1.47, -1.49, 9.03], [-2.94, -0.02, 9.05], [-2.94, -2.96, 11.13], [-1.47, -1.49, 11.15], [-2.94, -0.02, 11.13], [-1.47, -4.42, 11.15], [-1.47, -1.49, 13.24], [-2.94, -0.03, 13.24], [-1.47, -4.42, 13.24], [-2.94, -2.96, 13.24], [-2.94, -0.02, 15.32], [-1.47, -4.42, 15.32], [-2.94, -2.95, 15.32], [-1.47, -1.49, 15.32], [-1.47, -4.41, 17.39], [-2.94, -2.95, 17.39], [-1.47, -1.48, 17.39], [-2.94, -0.02, 17.39], [-2.94, -2.92, 19.47], [-1.47, -1.45, 19.49], [-2.94, 0.0, 19.5], [-1.48, -4.39, 19.45], [-1.48, -1.46, 21.57], [-2.95, 0.01, 21.62], [-1.49, -4.39, 21.5], [-2.95, -2.88, 21.53], [-2.89, -5.82, 23.74], [-1.52, -4.36, 23.48], [-2.98, -2.99, 23.69], [-1.46, -1.51, 23.76], [-5.88, -5.89, 6.93], [-4.41, -10.28, 6.92], [-5.88, -8.82, 6.93], [-4.41, -7.35, 6.92], [-4.41, -10.28, 9.03], [-5.88, -8.82, 9.05], [-4.41, -7.35, 9.03], [-5.87, -5.89, 9.05], [-5.87, -8.82, 11.13], [-4.41, -7.35, 11.15], [-5.87, -5.89, 11.13], [-4.41, -10.28, 11.15], [-4.4, -7.35, 13.24], [-5.87, -5.89, 13.24], [-4.4, -10.28, 13.24], [-5.87, -8.82, 13.24], [-5.87, -5.88, 15.32], [-4.4, -10.28, 15.32], [-5.87, -8.81, 15.32], [-4.4, -7.35, 15.32], [-4.4, -10.27, 17.39], [-5.87, -8.81, 17.39], [-4.4, -7.34, 17.39], [-5.87, -5.88, 17.39], [-5.88, -8.8, 19.49], [-4.41, -7.34, 19.48], [-5.88, -5.87, 19.46], [-4.41, -10.27, 19.49], [-4.43, -7.29, 21.56], [-5.88, -5.85, 21.5], [-4.41, -10.23, 21.59], [-5.88, -8.78, 21.58], [-2.91, 0.05, 23.74], [-4.4, -10.19, 23.63], [-5.88, -8.71, 23.74], [-4.5, -7.17, 23.75], [-2.94, -5.89, 6.93], [-7.34, -10.28, 6.92], [-2.94, -8.82, 6.93], [-7.34, -7.35, 6.92], [-7.34, -10.28, 9.03], [-2.94, -8.82, 9.05], [-7.34, -7.35, 9.03], [-2.94, -5.89, 9.05], [-2.94, -8.82, 11.13], [-7.34, -7.35, 11.15], [-2.94, -5.89, 11.13], [-7.34, -10.28, 11.15], [-7.34, -7.35, 13.24], [-2.94, -5.89, 13.24], [-7.34, -10.28, 13.24], [-2.94, -8.82, 13.24], [-2.94, -5.88, 15.32], [-7.34, -10.28, 15.32], [-2.94, -8.81, 15.32], [-7.34, -7.35, 15.32], [-7.34, -10.27, 17.39], [-2.94, -8.81, 17.39], [-7.34, -7.34, 17.39], [-2.94, -5.88, 17.39], [-2.94, -8.8, 19.49], [-7.35, -7.34, 19.46], [-2.94, -5.87, 19.47], [-7.35, -10.27, 19.51], [-7.35, -7.31, 21.55], [-2.96, -5.86, 21.53], [-7.35, -10.23, 21.59], [-2.96, -8.78, 21.58], [-0.06, 0.03, 23.77], [-7.39, -10.22, 23.8], [-2.97, -8.69, 23.73], [-7.34, -7.3, 23.55], [-4.3, -11.15, 37.37], [-2.67, -9.34, 37.18], [-7.51, -11.65, 36.81], [-0.66, -1.48, 35.62], [-2.63, -7.7, 35.25], [-3.61, -10.01, 34.91], [-7.6, -11.58, 33.74], [-5.6, -2.23, 33.38], [-7.59, -8.49, 33.06], [-3.58, -10.04, 31.87], [-5.58, -0.68, 31.53], [-6.51, -10.86, 31.19], [-7.58, -8.52, 30.02], [-8.55, -10.91, 29.65], [-4.67, -1.56, 29.31], [-6.46, -10.89, 28.28], [-2.58, -9.39, 27.8], [-3.36, -11.8, 27.35], [-4.38, -1.59, 25.68], [-2.54, -7.79, 26.0], [-7.27, -10.03, 25.63], [-4.3, -3.33, 37.37], [-2.67, -1.53, 37.18], [-1.64, -3.84, 36.81], [-3.59, -5.39, 35.62], [-5.57, -11.61, 35.25], [-3.61, -2.19, 34.91], [-1.72, -3.77, 33.74], [-2.66, -6.14, 33.38], [-1.71, -0.68, 33.06], [-3.58, -2.23, 31.87], [-2.65, -4.59, 31.53], [-6.51, -3.05, 31.19], [-1.72, -0.71, 30.02], [-2.66, -3.08, 29.64], [-1.71, -5.43, 29.3], [-6.52, -3.12, 28.12], [-2.61, -1.54, 27.81], [-3.53, -3.86, 27.36], [-1.68, -5.47, 26.21], [-5.53, -11.6, 26.17], [-1.42, -2.02, 25.57], [-7.23, -7.24, 37.37], [-5.61, -5.44, 37.18], [-4.58, -7.75, 36.81], [-6.53, -9.3, 35.62], [-5.57, -3.79, 35.25], [-6.54, -6.1, 34.91], [-4.66, -7.68, 33.74], [-5.6, -10.04, 33.38], [-4.65, -4.58, 33.06], [-6.51, -6.14, 31.87], [-5.58, -8.5, 31.53], [-3.57, -6.96, 31.19], [-4.65, -4.6, 29.99], [-5.58, -6.94, 29.66], [-4.61, -9.29, 29.33], [-3.54, -7.0, 28.13], [-5.51, -5.44, 27.74], [-6.44, -7.83, 27.49], [-4.49, -9.41, 26.12], [-5.59, -3.85, 25.94], [-4.65, -6.62, 25.57]], "largest_force_eV_per_A": 0.123}, "notes_on_the_results": {"warnings": ["Relaxation hadn't settled in the joined cell (0.12 eV/Å)."]}, "run_times": ["structure search with the learned potential PET-MAD and D3 (207 atoms): 447 s on 16 vCPUs (AMD EPYC).", "r²SCAN+rVV10 potentials and edges of a bulk crystal in our DFT code (4 atoms): 7 s on 16 vCPUs (AMD EPYC).", "HSE06 band edges of a bulk crystal in our DFT code (4 atoms): 9 s on 16 vCPUs (AMD EPYC).", "r²SCAN+rVV10 relaxation of a slab in our DFT code, 5 runs (63 to 207 atoms): 102 to 4,298 s each on 16 vCPUs (AMD EPYC, Intel Xeon).", "r²SCAN+rVV10 single point of a slab in our DFT code, 2 runs (144 to 207 atoms): 317 to 791 s each on 60 vCPUs (Intel Xeon).", "r²SCAN+rVV10 single point of a slab in our DFT code (63 atoms): 53 s on 16 vCPUs (AMD EPYC)."]}